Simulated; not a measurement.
{"series": "Mo clusters on bare NiSi(010), in the setting Pnma, whose b is the shortest axis", "what_changes": "the number of atoms", "about": "These values are gathered from the members' own records, and the series may have further members that aren't given here. A pair of members is compared in the methods that have both. The methods disagree on it if two put it in opposite orders, each by more than any stated margin, and it's otherwise too close to tell if one is within that margin. Signs are counted likewise. A percentage is null where the mean size is within the margin. Agreement between methods doesn't show that they're right.", "quantities": [{"quantity": "energy per atom over the bulk metal, in eV", "methods_and_checks": ["Slab DFT in our DFT code, on the lowest flat and heaped clusters that a search with learned potentials and DFT found. Each semilocal method relaxed those, and any hybrid's or VASP's values are single points. A positive binding is a gain. One that breaks or much stretches a bond of the slab counts as reacted, and is used only where no other was found, or where most clusters react. A cluster is heaped if an atom sits on top of others, or stands over 1.2 Å above one and clearly further from the slab, so an upright one counts. Any other is called flat, and can be tilted, puckered or even three-dimensional. Either may be a saddle. This method missed our own marks against measurements. In r²SCAN+rVV10, dimers' binding on metals had a median error of 47% (0.09 eV; always guessing the measured median gives 34%), too strong in 6 of 14, with the right sign in 10 of 11 changes over 0.1 eV. Lone atoms' binding, nearly all on metals, had a median error of 26% (0.53 eV; always guessing the measured median gives 15%), too strong in 21 of 26, with the right sign in 48 of 62 changes over 0.1 eV. Whether the flat cluster of six is the lower gave the observed wetting in 50 of 59 pairs, and wrongly said 'wets' in 9 and 'does not wet' in 0, while guessing that metals alone are wetted gets 50. No nitride, silica or passivated face was among these. The search can miss a form's lowest cluster, and the slab, its mesh or a sheet's cell can be too small. A search of twice the effort from another seed, on 25 random pairs whose surface mostly stays intact, ended over 0.1 eV lower for 8 of 129 structures and as much higher for 1 (by at most 1.2 eV, or 11% of that one's binding against free atoms). It found 6 forms that the first hadn't, and missed 3. With a denser mesh (and a metal one layer thicker) or a wider sheet, the binding per atom of 12 clusters of four against free atoms moved by at most 0.09 eV (2%). Heaped less flat moved by at most 0.11 eV (10% of its mean size), but for one case whose new search missed the lowest heap, by 2.0 eV."], "members": [{"member": "2 atoms", "note": "The surface reacts, and a lower structure may well have been missed.", "r²SCAN+rVV10": 0.6, "RPBE": 0.48}, {"member": "3 atoms", "note": "The surface reacts, and a lower structure may well have been missed.", "r²SCAN+rVV10": 0.39, "RPBE": 0.24}], "agreement": {"margin": 0.04, "RPBE against r²SCAN+rVV10": {"on_each_member's_sign": {"agree": 2, "disagree": 0}, "on_each_pair's_order": {"agree": 1, "disagree": 0}, "mean_difference": -0.135, "mean_absolute_difference_as_percent_of_the_mean_size": 27.3, "mean_absolute_difference_in_changes_between_members_as_percent_of_their_mean_size": 14.3}}}]}